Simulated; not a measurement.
{"series": "Adsorption of the fluorocarbons on bare AlN(10-10)", "what_changes": "the carbon frame", "about": "These values are gathered from the members' own records, and the series may have further members that aren't given here. A pair of members is compared in the methods that have both. The methods disagree on it if two put it in opposite orders, each by more than any stated margin, and it's otherwise too close to tell if one is within that margin. Signs are counted likewise. A percentage is null where the mean size is within the margin. Agreement between methods doesn't show that they're right.", "quantities": [{"quantity": "adsorption energy, in eV", "methods_and_checks": ["Plane-wave PAW DFT, with one adsorbate in a periodic slab's cell. A learned potential proposed the poses, r²SCAN+rVV10 relaxed the best, and the other functionals took its lowest structure, which they relaxed again on metals and left as it was elsewhere, so another form may be lower in them. Each value is for the lowest structure found in which the adsorbate stays whole, counted from the clean slab and the free adsorbate, and is negative for binding. A member that reacted in every start, or in effect in its lowest structure, is missing. Reactions weren't searched for and no barrier was calculated, so a member with no remark on a lower product may be only metastable too. Members can also differ in their cell, as each one's coverage shows, and unlike surfaces in their slab's thickness and in how fully they're ended."], "members": [{"member": "CF4", "note": "1.1 per nm²; F partly bonded to the surface's Al at 2.20 Å; its class is unchecked against measurements", "r²SCAN+rVV10": -0.38, "rev-vdW-DF2": -0.24, "RPBE-D3": -0.15, "HSE06-D3": -0.28, "ωB97M-V": -0.38}, {"member": "C4F6", "note": "1.1 per nm²; C bonded to the surface's N at 1.42 Å; the search also met a lower product of a reaction, at -9.69 eV in r²SCAN+rVV10; its class is unchecked against measurements", "r²SCAN+rVV10": -3.01, "rev-vdW-DF2": -2.65, "RPBE-D3": -2.35, "HSE06-D3": -2.96, "ωB97M-V": -3.14}, {"member": "C4F8", "note": "1.1 per nm²; F bonded to the surface's Al at 2.15 Å; its class is unchecked against measurements", "r²SCAN+rVV10": -0.62, "rev-vdW-DF2": -0.44, "RPBE-D3": -0.33, "HSE06-D3": -0.52, "ωB97M-V": -0.65}], "agreement": {"margin": 0.05, "all methods": {"on_each_member's_sign": {"agree": 3, "disagree": 0}, "on_each_pair's_order": {"agree": 3, "disagree": 0}}, "rev-vdW-DF2 against r²SCAN+rVV10": {"on_each_member's_sign": {"agree": 3, "disagree": 0}, "on_each_pair's_order": {"agree": 3, "disagree": 0}, "mean_difference": 0.227, "mean_absolute_difference_as_percent_of_the_mean_size": 17.0, "mean_absolute_difference_in_changes_between_members_as_percent_of_their_mean_size": 8.4}, "RPBE-D3 against r²SCAN+rVV10": {"on_each_member's_sign": {"agree": 3, "disagree": 0}, "on_each_pair's_order": {"agree": 3, "disagree": 0}, "mean_difference": 0.393, "mean_absolute_difference_as_percent_of_the_mean_size": 29.4, "mean_absolute_difference_in_changes_between_members_as_percent_of_their_mean_size": 16.3}, "HSE06-D3 against r²SCAN+rVV10": {"on_each_member's_sign": {"agree": 3, "disagree": 0}, "on_each_pair's_order": {"agree": 3, "disagree": 0}, "mean_difference": 0.0833, "mean_absolute_difference_as_percent_of_the_mean_size": 6.2, "mean_absolute_difference_in_changes_between_members_as_percent_of_their_mean_size": 1.9}, "ωB97M-V against r²SCAN+rVV10": {"on_each_member's_sign": {"agree": 3, "disagree": 0}, "on_each_pair's_order": {"agree": 3, "disagree": 0}, "mean_difference": -0.0533, "mean_absolute_difference_as_percent_of_the_mean_size": 4.0, "mean_absolute_difference_in_changes_between_members_as_percent_of_their_mean_size": 4.9}}}]}